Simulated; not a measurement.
{"series": "Thermal ALD on HfN(100) with H2 and then NH3", "what_changes": "the metal's precursor", "about": "These values are gathered from the members' own records, and the series may have further members that aren't given here. A pair of members is compared in the methods that have both. The methods disagree on it if two put it in opposite orders, each by more than any stated margin, and it's otherwise too close to tell if one is within that margin. Signs are counted likewise. A percentage is null where the mean size is within the margin. Agreement between methods doesn't show that they're right.", "quantities": [{"quantity": "the lowest temperature at which the precursor by itself goes on depositing its metal, or a carbide, nitride, oxide or phosphide of it, in K", "methods_and_checks": ["Our own mean-field simulations of thermal ALD on one face of the film, every 25 °C from 50 to 650 °C, with rate constants from plane-wave DFT: rev-vdW-DF2's structures and vibrations, and each functional's single points. Doses are 10 Pa of the precursor for 2 s and 100 Pa of each co-reactant for 10 s. optB88-vdW is close kin to rev-vdW-DF2, and RPBE has no dispersion, which can give a molecule a false barrier to landing. The model has only the film's own surface and buries free carbon only where a quantity says so, so it can miss the decomposition that ends a real window. It assumes that by-products never return, so that an uphill cycle can run, that a dose of Si or B limits itself, and that just one layer of a compound film can react in a cycle, and mixes freely. It also assumes that H and a co-reactant's own species don't crowd the precursor's, though in DFT's layers they do. Many windows rest on that, so a note gives rev-vdW-DF2's value with shared crowding where it differs. Each cycle has its own list of steps, whose choice can change a carbon-bearing precursor's growth hundreds of times, and decide whether there is any. A full layer can jam, since a step's products need their whole size in it, which can give a false lack of growth. Growth can be very sensitive to those sizes: making one residue 7% smaller cut one cycle's a hundredfold, and giving fragments that differ only in H their own sizes, in place of one, moved some onsets by over 200 K, in several functionals alike. Growth counts as the film's where it's near its composition, the precursor doesn't go on depositing with its residues, and no one foreign solid stays favoured, with over one atom a nm² of its foreign elements on the face, through all the doses (in unlimited growth, the precursor's) of the last cycle, or of most of the last ones where they swing. One usually is after some dose, so a real film may be impure. Growth doesn't count as self-limited where a longer dose of the precursor, or of a co-reactant with Al or Zn, was found to raise the deposit steeply, to several layers. All four functionals put every checked deposition from a halide, a carbonyl or RuO4 too far uphill, by about half of its enthalpy's mean size, so a lack of growth, or etching, may be false even where they agree. This model missed our pass mark against published processes (70% of each outcome right, and temperatures within 50 K, better than guessing their median and 75% in order). So did an earlier version, whose cases guided its changes. It ran at its own doses, on flat faces, and is fitted to no case, but wasn't built blind to any. Growth counted, self-limited or not, at any temperature that the paper tried, unless one foreign solid stayed favoured. The figures are rev-vdW-DF2's. Its new cases are too few for a pass. Of 6 processes that grew the metal, it grew it in 3, but all of those are just old cases with one more dose. In 6 that grew an oxide or a nitride, it grew no metal, but nothing else either. For 7 precursors, its temperatures of decomposition were a mean 219 K from the published ones (42% of the absolute temperature; +162 K with its sign), or 120 K (23%; +40 K) if their carbon can become graphite, against 85 K for guessing their median. Many of the published ones are only upper bounds, and one is disputed. On the old cases, which are no test of the changes, it grew the metal in 19 of the 24 that did (RPBE in 4, and rev-vdW-DF2 in 2 if every adsorbate crowds every other), and wrongly in 3 of the 11 that didn't. It was off by 78 K (16%; +58 K) in 18 lowest reported temperatures of growth, against 47 K for guessing, and by 267 K (50%; +255 K) in 8 of decomposition, or 126 K (24%; +37 K) with graphite, against 86 K. Temperatures outside 50 to 650 °C count as those ends, and without graphite 9 of the 15 precursors didn't decompose below 650 °C. Most of the processes that grew the metal burn the ligands of Ru, Rh or Ir, and none confirms the model's growth from a chloride, or of a silicide or an aluminide. The model also missed our pass mark on published processes for Co, Cu, Ni, Pt, W and four nitrides, with no silicide or aluminide among them. They were listed beforehand, but the model was then changed after runs on closely related cycles, and a few weren't calculated. In rev-vdW-DF2 it grew the metal in 13 of 15 that did (7 if every adsorbate crowds every other, and 4 in RPBE), though two of those were only a Cu precursor's own decomposition. The count stayed at 13 until more of nitrogen's steps were added, which made it 14, but that came after these results had been seen, so the gain is no test. It grew the metal in just 2 of 12 more that had been set aside as poorer tests. It grew a conducting nitride in 2 of 10 that did, and only from 450 °C. Of 28 that gave an oxide, another nitride or nothing, it wrongly grew the conductor in 11 (4 with that crowding), and nothing in 14. With O₂ or O₃ as the only co-reactant, all 12 processes of Co, Cu, Ni and W really gave oxides, but it gave the metal in 7. It was off by a mean 122 K (23% of the absolute temperature; +89 K with its sign) in 11 lowest reported temperatures of growth, most of all on the nitrides, against 79 K for guessing their median. In 11 temperatures of decomposition, many only bounds and none on Cu or Ni, it was off by 264 K (51%; +264 K), or 135 K (26%; +84 K) with graphite, against 66 K. Those figures count as 650 °C the 2 that didn't grow below that, and the 7 that didn't decompose (1 with graphite)."], "members": [{"member": "Hf(CH3)2Cp2", "note": "No temperature can be given in r²SCAN+rVV10 and RPBE. With shared crowding, 848 K. On a nitride the model has only some of the states through which a real cycle may run, and the metal has to lose its halogens and organic ligands before it joins the film. That can decide the outcome, so a lack of growth may be false. Any metal from the precursor by itself grows at this compound face's rates, though it would soon cover the face, so such growth may be false. The precursor's carbon has no sink in the model's main runs, so any that stays shuts the face, and limits the growth by assumption. A lack of deposition by the precursor alone, or a window's upper end, is therefore no sign that it's stable. In the other limit, if its carbon can also become graphite with no barrier, which may be too easy, the precursor alone first goes on depositing at 550 °C in rev-vdW-DF2. Only bare C atoms and chains become graphite, so any other fragments can jam the face, and delay that by over 100 K.", "rev-vdW-DF2": 873.0, "optB88-vdW": 898.0}, {"member": "Hf(CH3O)(MeCp)2(CH3)", "note": "No temperature can be given in RPBE. With shared crowding, 623 K. On a nitride the model has only some of the states through which a real cycle may run, and the metal has to lose its halogens and organic ligands before it joins the film. That can decide the outcome, so a lack of growth may be false. Any metal from the precursor by itself grows at this compound face's rates, though it would soon cover the face, so such growth may be false. As the precursor lands, a ligand already lets go of much of its hold on the metal, so its binding includes that, and its first barriers aren't those of the whole molecule. Whether a search finds such a form is partly chance, and can make similar precursors' binding differ by over 2 eV. The precursor's carbon has no sink in the model's main runs, so any that stays shuts the face, and limits the growth by assumption. A lack of deposition by the precursor alone, or a window's upper end, is therefore no sign that it's stable. In the other limit, if its carbon can also become graphite with no barrier, which may be too easy, the precursor alone first goes on depositing at 325 °C in rev-vdW-DF2. Only bare C atoms and chains become graphite, so any other fragments can jam the face, and delay that by over 100 K.", "rev-vdW-DF2": 598.0, "r²SCAN+rVV10": 648.0, "optB88-vdW": 598.0}, {"member": "Hf(N(CH3)2)3Cp", "note": "No temperature can be given in RPBE. With shared crowding, 773 K. On a nitride the model has only some of the states through which a real cycle may run, and the metal has to lose its halogens and organic ligands before it joins the film. That can decide the outcome, so a lack of growth may be false. What the precursor deposits by itself may be the film, or a solid that would soon cover the face, though it grows at this face's rates. The precursor's carbon has no sink in the model's main runs, so any that stays shuts the face, and limits the growth by assumption. A lack of deposition by the precursor alone, or a window's upper end, is therefore no sign that it's stable. In the other limit, if its carbon can also become graphite with no barrier, which may be too easy, the precursor alone first goes on depositing at 500 °C in rev-vdW-DF2. Only bare C atoms and chains become graphite, so any other fragments can jam the face, and delay that by over 100 K. Near or below the simulated amounts of NH2*, DFT's layers rebuild the face or react, so their saturation is unsure, and a real face may go on reacting.", "rev-vdW-DF2": 823.0, "r²SCAN+rVV10": 848.0, "optB88-vdW": 798.0}, {"member": "Hf(N(CH3)2)4", "note": "No temperature can be given in RPBE. On a nitride the model has only some of the states through which a real cycle may run, and the metal has to lose its halogens and organic ligands before it joins the film. That can decide the outcome, so a lack of growth may be false. What the precursor deposits by itself may be the film, or a solid that would soon cover the face, though it grows at this face's rates. The precursor's carbon has no sink in the model's main runs, so any that stays shuts the face, and limits the growth by assumption. A lack of deposition by the precursor alone, or a window's upper end, is therefore no sign that it's stable. In the other limit, if its carbon can also become graphite with no barrier, which may be too easy, the precursor alone first goes on depositing at 350 °C in rev-vdW-DF2. Only bare C atoms and chains become graphite, so any other fragments can jam the face, and delay that by over 100 K.", "rev-vdW-DF2": 623.0, "r²SCAN+rVV10": 648.0, "optB88-vdW": 598.0}, {"member": "HfBr4", "note": "None up to 923 K in rev-vdW-DF2, r²SCAN+rVV10, optB88-vdW and RPBE. On a nitride the model has only some of the states through which a real cycle may run, and the metal has to lose its halogens and organic ligands before it joins the film. That can decide the outcome, so a lack of growth may be false."}, {"member": "HfCl4", "note": "None up to 923 K in rev-vdW-DF2, r²SCAN+rVV10, optB88-vdW and RPBE. On a nitride the model has only some of the states through which a real cycle may run, and the metal has to lose its halogens and organic ligands before it joins the film. That can decide the outcome, so a lack of growth may be false."}, {"member": "HfCp2Cl2", "note": "No temperature can be given in r²SCAN+rVV10 and RPBE. With shared crowding, 848 K. On a nitride the model has only some of the states through which a real cycle may run, and the metal has to lose its halogens and organic ligands before it joins the film. That can decide the outcome, so a lack of growth may be false. Any metal from the precursor by itself grows at this compound face's rates, though it would soon cover the face, so such growth may be false. The precursor's carbon has no sink in the model's main runs, so any that stays shuts the face, and limits the growth by assumption. A lack of deposition by the precursor alone, or a window's upper end, is therefore no sign that it's stable. In the other limit, if its carbon can also become graphite with no barrier, which may be too easy, the precursor alone first goes on depositing at 525 °C in rev-vdW-DF2. Only bare C atoms and chains become graphite, so any other fragments can jam the face, and delay that by over 100 K.", "rev-vdW-DF2": 873.0, "optB88-vdW": 923.0}, {"member": "HfCpCl3", "note": "On a nitride the model has only some of the states through which a real cycle may run, and the metal has to lose its halogens and organic ligands before it joins the film. That can decide the outcome, so a lack of growth may be false. Any metal from the precursor by itself grows at this compound face's rates, though it would soon cover the face, so such growth may be false. The precursor's carbon has no sink in the model's main runs, so any that stays shuts the face, and limits the growth by assumption. A lack of deposition by the precursor alone, or a window's upper end, is therefore no sign that it's stable. In the other limit, if its carbon can also become graphite with no barrier, which may be too easy, the precursor alone first goes on depositing at 575 °C in rev-vdW-DF2. Only bare C atoms and chains become graphite, so any other fragments can jam the face, and delay that by over 100 K.", "rev-vdW-DF2": 873.0, "r²SCAN+rVV10": 923.0, "optB88-vdW": 848.0, "RPBE": 848.0}, {"member": "HfF4", "note": "None up to 923 K in rev-vdW-DF2, r²SCAN+rVV10, optB88-vdW and RPBE. On a nitride the model has only some of the states through which a real cycle may run, and the metal has to lose its halogens and organic ligands before it joins the film. That can decide the outcome, so a lack of growth may be false. In rev-vdW-DF2 HfF4's dose is over 10,000 times its vapour pressure at 50 to 225 °C, so it would probably just condense there. The model doesn't let it, so any growth there may be false."}, {"member": "HfI4", "note": "None up to 923 K in rev-vdW-DF2, r²SCAN+rVV10, optB88-vdW and RPBE. On a nitride the model has only some of the states through which a real cycle may run, and the metal has to lose its halogens and organic ligands before it joins the film. That can decide the outcome, so a lack of growth may be false."}], "agreement": {"margin": 25.0, "all methods but RPBE": {"on_each_member's_sign": {"agree": 6, "disagree": 0}, "on_each_pair's_order": {"agree": 11, "disagree": 0, "too_close_to_tell": 4}}, "all methods": {"on_each_member's_sign": {"agree": 6, "disagree": 0}, "on_each_pair's_order": {"agree": 11, "disagree": 0, "too_close_to_tell": 4}}, "optB88-vdW against rev-vdW-DF2": {"on_each_member's_sign": {"agree": 6, "disagree": 0}, "on_each_pair's_order": {"agree": 11, "disagree": 0, "too_close_to_tell": 4}, "mean_difference": 0.0, "mean_absolute_difference_as_percent_of_the_mean_size": 3.2, "mean_absolute_difference_in_changes_between_members_as_percent_of_their_mean_size": 25.3}, "r²SCAN+rVV10 against rev-vdW-DF2": {"on_each_member's_sign": {"agree": 4, "disagree": 0}, "on_each_pair's_order": {"agree": 5, "disagree": 0, "too_close_to_tell": 1}, "mean_difference": 37.5, "mean_absolute_difference_as_percent_of_the_mean_size": 5.1, "mean_absolute_difference_in_changes_between_members_as_percent_of_their_mean_size": 9.8}}}, {"quantity": "the lowest temperature at which one dose of the precursor by itself leaves a C atom a nm² in broken ligands, in K", "methods_and_checks": ["Our own mean-field simulations of thermal ALD on one face of the film, every 25 °C from 50 to 650 °C, with rate constants from plane-wave DFT: rev-vdW-DF2's structures and vibrations, and each functional's single points. Doses are 10 Pa of the precursor for 2 s and 100 Pa of each co-reactant for 10 s. optB88-vdW is close kin to rev-vdW-DF2, and RPBE has no dispersion, which can give a molecule a false barrier to landing. The model has only the film's own surface and buries free carbon only where a quantity says so, so it can miss the decomposition that ends a real window. It assumes that by-products never return, so that an uphill cycle can run, that a dose of Si or B limits itself, and that just one layer of a compound film can react in a cycle, and mixes freely. It also assumes that H and a co-reactant's own species don't crowd the precursor's, though in DFT's layers they do. Many windows rest on that, so a note gives rev-vdW-DF2's value with shared crowding where it differs. Each cycle has its own list of steps, whose choice can change a carbon-bearing precursor's growth hundreds of times, and decide whether there is any. A full layer can jam, since a step's products need their whole size in it, which can give a false lack of growth. Growth can be very sensitive to those sizes: making one residue 7% smaller cut one cycle's a hundredfold, and giving fragments that differ only in H their own sizes, in place of one, moved some onsets by over 200 K, in several functionals alike. Growth counts as the film's where it's near its composition, the precursor doesn't go on depositing with its residues, and no one foreign solid stays favoured, with over one atom a nm² of its foreign elements on the face, through all the doses (in unlimited growth, the precursor's) of the last cycle, or of most of the last ones where they swing. One usually is after some dose, so a real film may be impure. Growth doesn't count as self-limited where a longer dose of the precursor, or of a co-reactant with Al or Zn, was found to raise the deposit steeply, to several layers. All four functionals put every checked deposition from a halide, a carbonyl or RuO4 too far uphill, by about half of its enthalpy's mean size, so a lack of growth, or etching, may be false even where they agree. This model missed our pass mark against published processes (70% of each outcome right, and temperatures within 50 K, better than guessing their median and 75% in order). So did an earlier version, whose cases guided its changes. It ran at its own doses, on flat faces, and is fitted to no case, but wasn't built blind to any. Growth counted, self-limited or not, at any temperature that the paper tried, unless one foreign solid stayed favoured. The figures are rev-vdW-DF2's. Its new cases are too few for a pass. Of 6 processes that grew the metal, it grew it in 3, but all of those are just old cases with one more dose. In 6 that grew an oxide or a nitride, it grew no metal, but nothing else either. For 7 precursors, its temperatures of decomposition were a mean 219 K from the published ones (42% of the absolute temperature; +162 K with its sign), or 120 K (23%; +40 K) if their carbon can become graphite, against 85 K for guessing their median. Many of the published ones are only upper bounds, and one is disputed. On the old cases, which are no test of the changes, it grew the metal in 19 of the 24 that did (RPBE in 4, and rev-vdW-DF2 in 2 if every adsorbate crowds every other), and wrongly in 3 of the 11 that didn't. It was off by 78 K (16%; +58 K) in 18 lowest reported temperatures of growth, against 47 K for guessing, and by 267 K (50%; +255 K) in 8 of decomposition, or 126 K (24%; +37 K) with graphite, against 86 K. Temperatures outside 50 to 650 °C count as those ends, and without graphite 9 of the 15 precursors didn't decompose below 650 °C. Most of the processes that grew the metal burn the ligands of Ru, Rh or Ir, and none confirms the model's growth from a chloride, or of a silicide or an aluminide. The model also missed our pass mark on published processes for Co, Cu, Ni, Pt, W and four nitrides, with no silicide or aluminide among them. They were listed beforehand, but the model was then changed after runs on closely related cycles, and a few weren't calculated. In rev-vdW-DF2 it grew the metal in 13 of 15 that did (7 if every adsorbate crowds every other, and 4 in RPBE), though two of those were only a Cu precursor's own decomposition. The count stayed at 13 until more of nitrogen's steps were added, which made it 14, but that came after these results had been seen, so the gain is no test. It grew the metal in just 2 of 12 more that had been set aside as poorer tests. It grew a conducting nitride in 2 of 10 that did, and only from 450 °C. Of 28 that gave an oxide, another nitride or nothing, it wrongly grew the conductor in 11 (4 with that crowding), and nothing in 14. With O₂ or O₃ as the only co-reactant, all 12 processes of Co, Cu, Ni and W really gave oxides, but it gave the metal in 7. It was off by a mean 122 K (23% of the absolute temperature; +89 K with its sign) in 11 lowest reported temperatures of growth, most of all on the nitrides, against 79 K for guessing their median. In 11 temperatures of decomposition, many only bounds and none on Cu or Ni, it was off by 264 K (51%; +264 K), or 135 K (26%; +84 K) with graphite, against 66 K. Those figures count as 650 °C the 2 that didn't grow below that, and the 7 that didn't decompose (1 with graphite)."], "members": [{"member": "Hf(CH3)2Cp2", "note": "None up to 923 K in RPBE. Perhaps lower in rev-vdW-DF2, r²SCAN+rVV10 and optB88-vdW. On a nitride the model has only some of the states through which a real cycle may run, and the metal has to lose its halogens and organic ligands before it joins the film. That can decide the outcome, so a lack of growth may be false. Any metal from the precursor by itself grows at this compound face's rates, though it would soon cover the face, so such growth may be false. The precursor's carbon has no sink in the model's main runs, so any that stays shuts the face, and limits the growth by assumption. A lack of deposition by the precursor alone, or a window's upper end, is therefore no sign that it's stable. In the other limit, if its carbon can also become graphite with no barrier, which may be too easy, the precursor alone first goes on depositing at 550 °C in rev-vdW-DF2. Only bare C atoms and chains become graphite, so any other fragments can jam the face, and delay that by over 100 K.", "rev-vdW-DF2": 323.0, "r²SCAN+rVV10": 323.0, "optB88-vdW": 323.0}, {"member": "Hf(CH3O)(MeCp)2(CH3)", "note": "None up to 923 K in RPBE. With shared crowding, 398 K. On a nitride the model has only some of the states through which a real cycle may run, and the metal has to lose its halogens and organic ligands before it joins the film. That can decide the outcome, so a lack of growth may be false. Any metal from the precursor by itself grows at this compound face's rates, though it would soon cover the face, so such growth may be false. As the precursor lands, a ligand already lets go of much of its hold on the metal, so its binding includes that, and its first barriers aren't those of the whole molecule. Whether a search finds such a form is partly chance, and can make similar precursors' binding differ by over 2 eV. The precursor's carbon has no sink in the model's main runs, so any that stays shuts the face, and limits the growth by assumption. A lack of deposition by the precursor alone, or a window's upper end, is therefore no sign that it's stable. In the other limit, if its carbon can also become graphite with no barrier, which may be too easy, the precursor alone first goes on depositing at 325 °C in rev-vdW-DF2. Only bare C atoms and chains become graphite, so any other fragments can jam the face, and delay that by over 100 K.", "rev-vdW-DF2": 373.0, "r²SCAN+rVV10": 348.0, "optB88-vdW": 348.0}, {"member": "Hf(N(CH3)2)3Cp", "note": "None up to 923 K in RPBE. Perhaps lower in rev-vdW-DF2, r²SCAN+rVV10 and optB88-vdW. With shared crowding, 548 K. On a nitride the model has only some of the states through which a real cycle may run, and the metal has to lose its halogens and organic ligands before it joins the film. That can decide the outcome, so a lack of growth may be false. What the precursor deposits by itself may be the film, or a solid that would soon cover the face, though it grows at this face's rates. The precursor's carbon has no sink in the model's main runs, so any that stays shuts the face, and limits the growth by assumption. A lack of deposition by the precursor alone, or a window's upper end, is therefore no sign that it's stable. In the other limit, if its carbon can also become graphite with no barrier, which may be too easy, the precursor alone first goes on depositing at 500 °C in rev-vdW-DF2. Only bare C atoms and chains become graphite, so any other fragments can jam the face, and delay that by over 100 K. Near or below the simulated amounts of NH2*, DFT's layers rebuild the face or react, so their saturation is unsure, and a real face may go on reacting.", "rev-vdW-DF2": 323.0, "r²SCAN+rVV10": 323.0, "optB88-vdW": 323.0}, {"member": "Hf(N(CH3)2)4", "note": "None up to 923 K in RPBE. Perhaps lower in rev-vdW-DF2, r²SCAN+rVV10 and optB88-vdW. On a nitride the model has only some of the states through which a real cycle may run, and the metal has to lose its halogens and organic ligands before it joins the film. That can decide the outcome, so a lack of growth may be false. What the precursor deposits by itself may be the film, or a solid that would soon cover the face, though it grows at this face's rates. The precursor's carbon has no sink in the model's main runs, so any that stays shuts the face, and limits the growth by assumption. A lack of deposition by the precursor alone, or a window's upper end, is therefore no sign that it's stable. In the other limit, if its carbon can also become graphite with no barrier, which may be too easy, the precursor alone first goes on depositing at 350 °C in rev-vdW-DF2. Only bare C atoms and chains become graphite, so any other fragments can jam the face, and delay that by over 100 K.", "rev-vdW-DF2": 323.0, "r²SCAN+rVV10": 323.0, "optB88-vdW": 323.0}, {"member": "HfCp2Cl2", "note": "Perhaps lower in rev-vdW-DF2, r²SCAN+rVV10 and optB88-vdW. On a nitride the model has only some of the states through which a real cycle may run, and the metal has to lose its halogens and organic ligands before it joins the film. That can decide the outcome, so a lack of growth may be false. Any metal from the precursor by itself grows at this compound face's rates, though it would soon cover the face, so such growth may be false. The precursor's carbon has no sink in the model's main runs, so any that stays shuts the face, and limits the growth by assumption. A lack of deposition by the precursor alone, or a window's upper end, is therefore no sign that it's stable. In the other limit, if its carbon can also become graphite with no barrier, which may be too easy, the precursor alone first goes on depositing at 525 °C in rev-vdW-DF2. Only bare C atoms and chains become graphite, so any other fragments can jam the face, and delay that by over 100 K.", "rev-vdW-DF2": 323.0, "r²SCAN+rVV10": 323.0, "optB88-vdW": 323.0, "RPBE": 523.0}, {"member": "HfCpCl3", "note": "Perhaps lower in rev-vdW-DF2, r²SCAN+rVV10 and optB88-vdW. On a nitride the model has only some of the states through which a real cycle may run, and the metal has to lose its halogens and organic ligands before it joins the film. That can decide the outcome, so a lack of growth may be false. Any metal from the precursor by itself grows at this compound face's rates, though it would soon cover the face, so such growth may be false. The precursor's carbon has no sink in the model's main runs, so any that stays shuts the face, and limits the growth by assumption. A lack of deposition by the precursor alone, or a window's upper end, is therefore no sign that it's stable. In the other limit, if its carbon can also become graphite with no barrier, which may be too easy, the precursor alone first goes on depositing at 575 °C in rev-vdW-DF2. Only bare C atoms and chains become graphite, so any other fragments can jam the face, and delay that by over 100 K.", "rev-vdW-DF2": 323.0, "r²SCAN+rVV10": 323.0, "optB88-vdW": 323.0, "RPBE": 573.0}], "agreement": {"margin": 25.0, "all methods but RPBE": {"on_each_member's_sign": {"agree": 6, "disagree": 0}, "on_each_pair's_order": {"agree": 0, "disagree": 0, "too_close_to_tell": 15}}, "all methods": {"on_each_member's_sign": {"agree": 6, "disagree": 0}, "on_each_pair's_order": {"agree": 0, "disagree": 0, "too_close_to_tell": 15}}, "r²SCAN+rVV10 against rev-vdW-DF2": {"on_each_member's_sign": {"agree": 6, "disagree": 0}, "on_each_pair's_order": {"agree": 0, "disagree": 0, "too_close_to_tell": 15}, "mean_difference": -4.17, "mean_absolute_difference_as_percent_of_the_mean_size": 1.3, "mean_absolute_difference_in_changes_between_members_as_percent_of_their_mean_size": null}, "optB88-vdW against rev-vdW-DF2": {"on_each_member's_sign": {"agree": 6, "disagree": 0}, "on_each_pair's_order": {"agree": 0, "disagree": 0, "too_close_to_tell": 15}, "mean_difference": -4.17, "mean_absolute_difference_as_percent_of_the_mean_size": 1.3, "mean_absolute_difference_in_changes_between_members_as_percent_of_their_mean_size": null}, "RPBE against rev-vdW-DF2": {"on_each_member's_sign": {"agree": 2, "disagree": 0}, "on_each_pair's_order": {"agree": 0, "disagree": 0, "too_close_to_tell": 1}, "mean_difference": 225.0, "mean_absolute_difference_as_percent_of_the_mean_size": 69.7, "mean_absolute_difference_in_changes_between_members_as_percent_of_their_mean_size": null}}}, {"quantity": "the lowest temperature at which the precursor by itself goes on depositing if its carbon can also become graphite with no barrier, in K", "methods_and_checks": ["Our own mean-field simulations of thermal ALD on one face of the film, every 25 °C from 50 to 650 °C, with rate constants from plane-wave DFT: rev-vdW-DF2's structures and vibrations, and each functional's single points. Doses are 10 Pa of the precursor for 2 s and 100 Pa of each co-reactant for 10 s. optB88-vdW is close kin to rev-vdW-DF2, and RPBE has no dispersion, which can give a molecule a false barrier to landing. The model has only the film's own surface and buries free carbon only where a quantity says so, so it can miss the decomposition that ends a real window. It assumes that by-products never return, so that an uphill cycle can run, that a dose of Si or B limits itself, and that just one layer of a compound film can react in a cycle, and mixes freely. It also assumes that H and a co-reactant's own species don't crowd the precursor's, though in DFT's layers they do. Many windows rest on that, so a note gives rev-vdW-DF2's value with shared crowding where it differs. Each cycle has its own list of steps, whose choice can change a carbon-bearing precursor's growth hundreds of times, and decide whether there is any. A full layer can jam, since a step's products need their whole size in it, which can give a false lack of growth. Growth can be very sensitive to those sizes: making one residue 7% smaller cut one cycle's a hundredfold, and giving fragments that differ only in H their own sizes, in place of one, moved some onsets by over 200 K, in several functionals alike. Growth counts as the film's where it's near its composition, the precursor doesn't go on depositing with its residues, and no one foreign solid stays favoured, with over one atom a nm² of its foreign elements on the face, through all the doses (in unlimited growth, the precursor's) of the last cycle, or of most of the last ones where they swing. One usually is after some dose, so a real film may be impure. Growth doesn't count as self-limited where a longer dose of the precursor, or of a co-reactant with Al or Zn, was found to raise the deposit steeply, to several layers. All four functionals put every checked deposition from a halide, a carbonyl or RuO4 too far uphill, by about half of its enthalpy's mean size, so a lack of growth, or etching, may be false even where they agree. This model missed our pass mark against published processes (70% of each outcome right, and temperatures within 50 K, better than guessing their median and 75% in order). So did an earlier version, whose cases guided its changes. It ran at its own doses, on flat faces, and is fitted to no case, but wasn't built blind to any. Growth counted, self-limited or not, at any temperature that the paper tried, unless one foreign solid stayed favoured. The figures are rev-vdW-DF2's. Its new cases are too few for a pass. Of 6 processes that grew the metal, it grew it in 3, but all of those are just old cases with one more dose. In 6 that grew an oxide or a nitride, it grew no metal, but nothing else either. For 7 precursors, its temperatures of decomposition were a mean 219 K from the published ones (42% of the absolute temperature; +162 K with its sign), or 120 K (23%; +40 K) if their carbon can become graphite, against 85 K for guessing their median. Many of the published ones are only upper bounds, and one is disputed. On the old cases, which are no test of the changes, it grew the metal in 19 of the 24 that did (RPBE in 4, and rev-vdW-DF2 in 2 if every adsorbate crowds every other), and wrongly in 3 of the 11 that didn't. It was off by 78 K (16%; +58 K) in 18 lowest reported temperatures of growth, against 47 K for guessing, and by 267 K (50%; +255 K) in 8 of decomposition, or 126 K (24%; +37 K) with graphite, against 86 K. Temperatures outside 50 to 650 °C count as those ends, and without graphite 9 of the 15 precursors didn't decompose below 650 °C. Most of the processes that grew the metal burn the ligands of Ru, Rh or Ir, and none confirms the model's growth from a chloride, or of a silicide or an aluminide. The model also missed our pass mark on published processes for Co, Cu, Ni, Pt, W and four nitrides, with no silicide or aluminide among them. They were listed beforehand, but the model was then changed after runs on closely related cycles, and a few weren't calculated. In rev-vdW-DF2 it grew the metal in 13 of 15 that did (7 if every adsorbate crowds every other, and 4 in RPBE), though two of those were only a Cu precursor's own decomposition. The count stayed at 13 until more of nitrogen's steps were added, which made it 14, but that came after these results had been seen, so the gain is no test. It grew the metal in just 2 of 12 more that had been set aside as poorer tests. It grew a conducting nitride in 2 of 10 that did, and only from 450 °C. Of 28 that gave an oxide, another nitride or nothing, it wrongly grew the conductor in 11 (4 with that crowding), and nothing in 14. With O₂ or O₃ as the only co-reactant, all 12 processes of Co, Cu, Ni and W really gave oxides, but it gave the metal in 7. It was off by a mean 122 K (23% of the absolute temperature; +89 K with its sign) in 11 lowest reported temperatures of growth, most of all on the nitrides, against 79 K for guessing their median. In 11 temperatures of decomposition, many only bounds and none on Cu or Ni, it was off by 264 K (51%; +264 K), or 135 K (26%; +84 K) with graphite, against 66 K. Those figures count as 650 °C the 2 that didn't grow below that, and the 7 that didn't decompose (1 with graphite)."], "members": [{"member": "Hf(CH3)2Cp2", "note": "No temperature can be given in RPBE. On a nitride the model has only some of the states through which a real cycle may run, and the metal has to lose its halogens and organic ligands before it joins the film. That can decide the outcome, so a lack of growth may be false. Any metal from the precursor by itself grows at this compound face's rates, though it would soon cover the face, so such growth may be false. The precursor's carbon has no sink in the model's main runs, so any that stays shuts the face, and limits the growth by assumption. A lack of deposition by the precursor alone, or a window's upper end, is therefore no sign that it's stable. In the other limit, if its carbon can also become graphite with no barrier, which may be too easy, the precursor alone first goes on depositing at 550 °C in rev-vdW-DF2. Only bare C atoms and chains become graphite, so any other fragments can jam the face, and delay that by over 100 K.", "rev-vdW-DF2": 823.0, "r²SCAN+rVV10": 873.0, "optB88-vdW": 823.0}, {"member": "Hf(CH3O)(MeCp)2(CH3)", "note": "No temperature can be given in RPBE. With shared crowding, 623 K. On a nitride the model has only some of the states through which a real cycle may run, and the metal has to lose its halogens and organic ligands before it joins the film. That can decide the outcome, so a lack of growth may be false. Any metal from the precursor by itself grows at this compound face's rates, though it would soon cover the face, so such growth may be false. As the precursor lands, a ligand already lets go of much of its hold on the metal, so its binding includes that, and its first barriers aren't those of the whole molecule. Whether a search finds such a form is partly chance, and can make similar precursors' binding differ by over 2 eV. The precursor's carbon has no sink in the model's main runs, so any that stays shuts the face, and limits the growth by assumption. A lack of deposition by the precursor alone, or a window's upper end, is therefore no sign that it's stable. In the other limit, if its carbon can also become graphite with no barrier, which may be too easy, the precursor alone first goes on depositing at 325 °C in rev-vdW-DF2. Only bare C atoms and chains become graphite, so any other fragments can jam the face, and delay that by over 100 K.", "rev-vdW-DF2": 598.0, "r²SCAN+rVV10": 648.0, "optB88-vdW": 598.0}, {"member": "Hf(N(CH3)2)3Cp", "note": "No temperature can be given in RPBE. On a nitride the model has only some of the states through which a real cycle may run, and the metal has to lose its halogens and organic ligands before it joins the film. That can decide the outcome, so a lack of growth may be false. What the precursor deposits by itself may be the film, or a solid that would soon cover the face, though it grows at this face's rates. The precursor's carbon has no sink in the model's main runs, so any that stays shuts the face, and limits the growth by assumption. A lack of deposition by the precursor alone, or a window's upper end, is therefore no sign that it's stable. In the other limit, if its carbon can also become graphite with no barrier, which may be too easy, the precursor alone first goes on depositing at 500 °C in rev-vdW-DF2. Only bare C atoms and chains become graphite, so any other fragments can jam the face, and delay that by over 100 K. Near or below the simulated amounts of NH2*, DFT's layers rebuild the face or react, so their saturation is unsure, and a real face may go on reacting.", "rev-vdW-DF2": 773.0, "r²SCAN+rVV10": 773.0, "optB88-vdW": 748.0}, {"member": "Hf(N(CH3)2)4", "note": "No temperature can be given in RPBE. On a nitride the model has only some of the states through which a real cycle may run, and the metal has to lose its halogens and organic ligands before it joins the film. That can decide the outcome, so a lack of growth may be false. What the precursor deposits by itself may be the film, or a solid that would soon cover the face, though it grows at this face's rates. The precursor's carbon has no sink in the model's main runs, so any that stays shuts the face, and limits the growth by assumption. A lack of deposition by the precursor alone, or a window's upper end, is therefore no sign that it's stable. In the other limit, if its carbon can also become graphite with no barrier, which may be too easy, the precursor alone first goes on depositing at 350 °C in rev-vdW-DF2. Only bare C atoms and chains become graphite, so any other fragments can jam the face, and delay that by over 100 K.", "rev-vdW-DF2": 623.0, "r²SCAN+rVV10": 648.0, "optB88-vdW": 598.0}, {"member": "HfCp2Cl2", "note": "No temperature can be given in RPBE. On a nitride the model has only some of the states through which a real cycle may run, and the metal has to lose its halogens and organic ligands before it joins the film. That can decide the outcome, so a lack of growth may be false. Any metal from the precursor by itself grows at this compound face's rates, though it would soon cover the face, so such growth may be false. The precursor's carbon has no sink in the model's main runs, so any that stays shuts the face, and limits the growth by assumption. A lack of deposition by the precursor alone, or a window's upper end, is therefore no sign that it's stable. In the other limit, if its carbon can also become graphite with no barrier, which may be too easy, the precursor alone first goes on depositing at 525 °C in rev-vdW-DF2. Only bare C atoms and chains become graphite, so any other fragments can jam the face, and delay that by over 100 K.", "rev-vdW-DF2": 798.0, "r²SCAN+rVV10": 798.0, "optB88-vdW": 773.0}, {"member": "HfCpCl3", "note": "On a nitride the model has only some of the states through which a real cycle may run, and the metal has to lose its halogens and organic ligands before it joins the film. That can decide the outcome, so a lack of growth may be false. Any metal from the precursor by itself grows at this compound face's rates, though it would soon cover the face, so such growth may be false. The precursor's carbon has no sink in the model's main runs, so any that stays shuts the face, and limits the growth by assumption. A lack of deposition by the precursor alone, or a window's upper end, is therefore no sign that it's stable. In the other limit, if its carbon can also become graphite with no barrier, which may be too easy, the precursor alone first goes on depositing at 575 °C in rev-vdW-DF2. Only bare C atoms and chains become graphite, so any other fragments can jam the face, and delay that by over 100 K.", "rev-vdW-DF2": 848.0, "r²SCAN+rVV10": 823.0, "optB88-vdW": 798.0, "RPBE": 798.0}], "agreement": {"margin": 25.0, "all methods but RPBE": {"on_each_member's_sign": {"agree": 6, "disagree": 0}, "on_each_pair's_order": {"agree": 10, "disagree": 0, "too_close_to_tell": 5}}, "all methods": {"on_each_member's_sign": {"agree": 6, "disagree": 0}, "on_each_pair's_order": {"agree": 10, "disagree": 0, "too_close_to_tell": 5}}, "r²SCAN+rVV10 against rev-vdW-DF2": {"on_each_member's_sign": {"agree": 6, "disagree": 0}, "on_each_pair's_order": {"agree": 10, "disagree": 0, "too_close_to_tell": 5}, "mean_difference": 16.7, "mean_absolute_difference_as_percent_of_the_mean_size": 3.4, "mean_absolute_difference_in_changes_between_members_as_percent_of_their_mean_size": 29.3}, "optB88-vdW against rev-vdW-DF2": {"on_each_member's_sign": {"agree": 6, "disagree": 0}, "on_each_pair's_order": {"agree": 10, "disagree": 0, "too_close_to_tell": 5}, "mean_difference": -20.8, "mean_absolute_difference_as_percent_of_the_mean_size": 2.8, "mean_absolute_difference_in_changes_between_members_as_percent_of_their_mean_size": 17.3}}}, {"quantity": "the width of the film's window of self-limited growth up to 400 °C, in K (25 for each temperature in it)", "methods_and_checks": ["Our own mean-field simulations of thermal ALD on one face of the film, every 25 °C from 50 to 650 °C, with rate constants from plane-wave DFT: rev-vdW-DF2's structures and vibrations, and each functional's single points. Doses are 10 Pa of the precursor for 2 s and 100 Pa of each co-reactant for 10 s. optB88-vdW is close kin to rev-vdW-DF2, and RPBE has no dispersion, which can give a molecule a false barrier to landing. The model has only the film's own surface and buries free carbon only where a quantity says so, so it can miss the decomposition that ends a real window. It assumes that by-products never return, so that an uphill cycle can run, that a dose of Si or B limits itself, and that just one layer of a compound film can react in a cycle, and mixes freely. It also assumes that H and a co-reactant's own species don't crowd the precursor's, though in DFT's layers they do. Many windows rest on that, so a note gives rev-vdW-DF2's value with shared crowding where it differs. Each cycle has its own list of steps, whose choice can change a carbon-bearing precursor's growth hundreds of times, and decide whether there is any. A full layer can jam, since a step's products need their whole size in it, which can give a false lack of growth. Growth can be very sensitive to those sizes: making one residue 7% smaller cut one cycle's a hundredfold, and giving fragments that differ only in H their own sizes, in place of one, moved some onsets by over 200 K, in several functionals alike. Growth counts as the film's where it's near its composition, the precursor doesn't go on depositing with its residues, and no one foreign solid stays favoured, with over one atom a nm² of its foreign elements on the face, through all the doses (in unlimited growth, the precursor's) of the last cycle, or of most of the last ones where they swing. One usually is after some dose, so a real film may be impure. Growth doesn't count as self-limited where a longer dose of the precursor, or of a co-reactant with Al or Zn, was found to raise the deposit steeply, to several layers. All four functionals put every checked deposition from a halide, a carbonyl or RuO4 too far uphill, by about half of its enthalpy's mean size, so a lack of growth, or etching, may be false even where they agree. This model missed our pass mark against published processes (70% of each outcome right, and temperatures within 50 K, better than guessing their median and 75% in order). So did an earlier version, whose cases guided its changes. It ran at its own doses, on flat faces, and is fitted to no case, but wasn't built blind to any. Growth counted, self-limited or not, at any temperature that the paper tried, unless one foreign solid stayed favoured. The figures are rev-vdW-DF2's. Its new cases are too few for a pass. Of 6 processes that grew the metal, it grew it in 3, but all of those are just old cases with one more dose. In 6 that grew an oxide or a nitride, it grew no metal, but nothing else either. For 7 precursors, its temperatures of decomposition were a mean 219 K from the published ones (42% of the absolute temperature; +162 K with its sign), or 120 K (23%; +40 K) if their carbon can become graphite, against 85 K for guessing their median. Many of the published ones are only upper bounds, and one is disputed. On the old cases, which are no test of the changes, it grew the metal in 19 of the 24 that did (RPBE in 4, and rev-vdW-DF2 in 2 if every adsorbate crowds every other), and wrongly in 3 of the 11 that didn't. It was off by 78 K (16%; +58 K) in 18 lowest reported temperatures of growth, against 47 K for guessing, and by 267 K (50%; +255 K) in 8 of decomposition, or 126 K (24%; +37 K) with graphite, against 86 K. Temperatures outside 50 to 650 °C count as those ends, and without graphite 9 of the 15 precursors didn't decompose below 650 °C. Most of the processes that grew the metal burn the ligands of Ru, Rh or Ir, and none confirms the model's growth from a chloride, or of a silicide or an aluminide. The model also missed our pass mark on published processes for Co, Cu, Ni, Pt, W and four nitrides, with no silicide or aluminide among them. They were listed beforehand, but the model was then changed after runs on closely related cycles, and a few weren't calculated. In rev-vdW-DF2 it grew the metal in 13 of 15 that did (7 if every adsorbate crowds every other, and 4 in RPBE), though two of those were only a Cu precursor's own decomposition. The count stayed at 13 until more of nitrogen's steps were added, which made it 14, but that came after these results had been seen, so the gain is no test. It grew the metal in just 2 of 12 more that had been set aside as poorer tests. It grew a conducting nitride in 2 of 10 that did, and only from 450 °C. Of 28 that gave an oxide, another nitride or nothing, it wrongly grew the conductor in 11 (4 with that crowding), and nothing in 14. With O₂ or O₃ as the only co-reactant, all 12 processes of Co, Cu, Ni and W really gave oxides, but it gave the metal in 7. It was off by a mean 122 K (23% of the absolute temperature; +89 K with its sign) in 11 lowest reported temperatures of growth, most of all on the nitrides, against 79 K for guessing their median. In 11 temperatures of decomposition, many only bounds and none on Cu or Ni, it was off by 264 K (51%; +264 K), or 135 K (26%; +84 K) with graphite, against 66 K. Those figures count as 650 °C the 2 that didn't grow below that, and the 7 that didn't decompose (1 with graphite)."], "members": [{"member": "Hf(CH3)2Cp2", "note": "On a nitride the model has only some of the states through which a real cycle may run, and the metal has to lose its halogens and organic ligands before it joins the film. That can decide the outcome, so a lack of growth may be false. In rev-vdW-DF2 a deposit of another composition grows at 525 to 650 °C, which doesn't count as the film. At 525 °C the solids gain 1.3 N for each Hf. Any metal from the precursor by itself grows at this compound face's rates, though it would soon cover the face, so such growth may be false. The precursor's carbon has no sink in the model's main runs, so any that stays shuts the face, and limits the growth by assumption. A lack of deposition by the precursor alone, or a window's upper end, is therefore no sign that it's stable. In the other limit, if its carbon can also become graphite with no barrier, which may be too easy, the precursor alone first goes on depositing at 550 °C in rev-vdW-DF2. Only bare C atoms and chains become graphite, so any other fragments can jam the face, and delay that by over 100 K.", "rev-vdW-DF2": 0.0, "r²SCAN+rVV10": 0.0, "optB88-vdW": 0.0, "RPBE": 0.0}, {"member": "Hf(CH3O)(MeCp)2(CH3)", "note": "On a nitride the model has only some of the states through which a real cycle may run, and the metal has to lose its halogens and organic ligands before it joins the film. That can decide the outcome, so a lack of growth may be false. In rev-vdW-DF2 a deposit of another composition grows at 325 to 650 °C, which doesn't count as the film. At 325 °C the solids gain 1.3 N for each Hf. Any metal from the precursor by itself grows at this compound face's rates, though it would soon cover the face, so such growth may be false. As the precursor lands, a ligand already lets go of much of its hold on the metal, so its binding includes that, and its first barriers aren't those of the whole molecule. Whether a search finds such a form is partly chance, and can make similar precursors' binding differ by over 2 eV. The precursor's carbon has no sink in the model's main runs, so any that stays shuts the face, and limits the growth by assumption. A lack of deposition by the precursor alone, or a window's upper end, is therefore no sign that it's stable. In the other limit, if its carbon can also become graphite with no barrier, which may be too easy, the precursor alone first goes on depositing at 325 °C in rev-vdW-DF2. Only bare C atoms and chains become graphite, so any other fragments can jam the face, and delay that by over 100 K.", "rev-vdW-DF2": 0.0, "r²SCAN+rVV10": 0.0, "optB88-vdW": 0.0, "RPBE": 0.0}, {"member": "Hf(N(CH3)2)3Cp", "note": "On a nitride the model has only some of the states through which a real cycle may run, and the metal has to lose its halogens and organic ligands before it joins the film. That can decide the outcome, so a lack of growth may be false. In rev-vdW-DF2 a deposit of another composition grows at 450 to 650 °C, which doesn't count as the film. At 450 °C the solids gain 1.3 N for each Hf. What the precursor deposits by itself may be the film, or a solid that would soon cover the face, though it grows at this face's rates. The precursor's carbon has no sink in the model's main runs, so any that stays shuts the face, and limits the growth by assumption. A lack of deposition by the precursor alone, or a window's upper end, is therefore no sign that it's stable. In the other limit, if its carbon can also become graphite with no barrier, which may be too easy, the precursor alone first goes on depositing at 500 °C in rev-vdW-DF2. Only bare C atoms and chains become graphite, so any other fragments can jam the face, and delay that by over 100 K. Near or below the simulated amounts of NH2*, DFT's layers rebuild the face or react, so their saturation is unsure, and a real face may go on reacting.", "rev-vdW-DF2": 0.0, "r²SCAN+rVV10": 0.0, "optB88-vdW": 0.0, "RPBE": 0.0}, {"member": "Hf(N(CH3)2)4", "note": "On a nitride the model has only some of the states through which a real cycle may run, and the metal has to lose its halogens and organic ligands before it joins the film. That can decide the outcome, so a lack of growth may be false. In rev-vdW-DF2 a deposit of another composition grows at 225 to 650 °C, which doesn't count as the film. At 225 °C the solids gain 1.3 N for each Hf. What the precursor deposits by itself may be the film, or a solid that would soon cover the face, though it grows at this face's rates. The precursor's carbon has no sink in the model's main runs, so any that stays shuts the face, and limits the growth by assumption. A lack of deposition by the precursor alone, or a window's upper end, is therefore no sign that it's stable. In the other limit, if its carbon can also become graphite with no barrier, which may be too easy, the precursor alone first goes on depositing at 350 °C in rev-vdW-DF2. Only bare C atoms and chains become graphite, so any other fragments can jam the face, and delay that by over 100 K. In rev-vdW-DF2 at 400 °C a dose converts or removes nearly all of the main solid in the one layer within reach, so with a deeper reach it might go on.", "rev-vdW-DF2": 0.0, "r²SCAN+rVV10": 0.0, "optB88-vdW": 0.0, "RPBE": 0.0}, {"member": "HfBr4", "note": "On a nitride the model has only some of the states through which a real cycle may run, and the metal has to lose its halogens and organic ligands before it joins the film. That can decide the outcome, so a lack of growth may be false. In rev-vdW-DF2 a deposit of another composition grows at 450 to 475 and 625 to 650 °C, which doesn't count as the film. At 450 °C the solids gain 1.3 N for each Hf. ", "rev-vdW-DF2": 0.0, "r²SCAN+rVV10": 0.0, "optB88-vdW": 0.0, "RPBE": 0.0}, {"member": "HfCl4", "note": "On a nitride the model has only some of the states through which a real cycle may run, and the metal has to lose its halogens and organic ligands before it joins the film. That can decide the outcome, so a lack of growth may be false. In rev-vdW-DF2 a deposit of another composition grows at 475 to 500 and 575 to 650 °C, which doesn't count as the film. At 475 °C the solids gain 1.3 N for each Hf.", "rev-vdW-DF2": 0.0, "r²SCAN+rVV10": 0.0, "optB88-vdW": 0.0, "RPBE": 0.0}, {"member": "HfCp2Cl2", "note": "On a nitride the model has only some of the states through which a real cycle may run, and the metal has to lose its halogens and organic ligands before it joins the film. That can decide the outcome, so a lack of growth may be false. In rev-vdW-DF2 a deposit of another composition grows at 475 to 650 °C, which doesn't count as the film. At 475 °C the solids gain 1.3 N for each Hf. Any metal from the precursor by itself grows at this compound face's rates, though it would soon cover the face, so such growth may be false. The precursor's carbon has no sink in the model's main runs, so any that stays shuts the face, and limits the growth by assumption. A lack of deposition by the precursor alone, or a window's upper end, is therefore no sign that it's stable. In the other limit, if its carbon can also become graphite with no barrier, which may be too easy, the precursor alone first goes on depositing at 525 °C in rev-vdW-DF2. Only bare C atoms and chains become graphite, so any other fragments can jam the face, and delay that by over 100 K.", "rev-vdW-DF2": 0.0, "r²SCAN+rVV10": 0.0, "optB88-vdW": 0.0, "RPBE": 0.0}, {"member": "HfCpCl3", "note": "On a nitride the model has only some of the states through which a real cycle may run, and the metal has to lose its halogens and organic ligands before it joins the film. That can decide the outcome, so a lack of growth may be false. In rev-vdW-DF2 a deposit of another composition grows at 500 to 650 °C, which doesn't count as the film. At 500 °C the solids gain 1.3 N for each Hf. Any metal from the precursor by itself grows at this compound face's rates, though it would soon cover the face, so such growth may be false. The precursor's carbon has no sink in the model's main runs, so any that stays shuts the face, and limits the growth by assumption. A lack of deposition by the precursor alone, or a window's upper end, is therefore no sign that it's stable. In the other limit, if its carbon can also become graphite with no barrier, which may be too easy, the precursor alone first goes on depositing at 575 °C in rev-vdW-DF2. Only bare C atoms and chains become graphite, so any other fragments can jam the face, and delay that by over 100 K.", "rev-vdW-DF2": 0.0, "r²SCAN+rVV10": 0.0, "optB88-vdW": 0.0, "RPBE": 0.0}, {"member": "HfF4", "note": "On a nitride the model has only some of the states through which a real cycle may run, and the metal has to lose its halogens and organic ligands before it joins the film. That can decide the outcome, so a lack of growth may be false. In rev-vdW-DF2 a deposit of another composition grows at 625 to 650 °C, which doesn't count as the film. At 625 °C the solids gain 1.3 N for each Hf. In rev-vdW-DF2 HfF4's dose is over 10,000 times its vapour pressure at 50 to 225 °C, so it would probably just condense there. The model doesn't let it, so any growth there may be false.", "rev-vdW-DF2": 0.0, "r²SCAN+rVV10": 0.0, "optB88-vdW": 0.0, "RPBE": 0.0}, {"member": "HfI4", "note": "On a nitride the model has only some of the states through which a real cycle may run, and the metal has to lose its halogens and organic ligands before it joins the film. That can decide the outcome, so a lack of growth may be false. In rev-vdW-DF2 a deposit of another composition grows at 575 to 650 °C, which doesn't count as the film. At 575 °C the solids gain 1.3 N for each Hf.", "rev-vdW-DF2": 0.0, "r²SCAN+rVV10": 0.0, "optB88-vdW": 0.0, "RPBE": 0.0}], "agreement": {"margin": 25.0, "all methods but RPBE": {"on_each_member's_sign": {"agree": 0, "disagree": 0, "too_close_to_tell": 10}, "on_each_pair's_order": {"agree": 0, "disagree": 0, "too_close_to_tell": 45}}, "all methods": {"on_each_member's_sign": {"agree": 0, "disagree": 0, "too_close_to_tell": 10}, "on_each_pair's_order": {"agree": 0, "disagree": 0, "too_close_to_tell": 45}}, "r²SCAN+rVV10 against rev-vdW-DF2": {"on_each_member's_sign": {"agree": 0, "disagree": 0, "too_close_to_tell": 10}, "on_each_pair's_order": {"agree": 0, "disagree": 0, "too_close_to_tell": 45}, "mean_difference": 0.0, "mean_absolute_difference_as_percent_of_the_mean_size": null, "mean_absolute_difference_in_changes_between_members_as_percent_of_their_mean_size": null}, "optB88-vdW against rev-vdW-DF2": {"on_each_member's_sign": {"agree": 0, "disagree": 0, "too_close_to_tell": 10}, "on_each_pair's_order": {"agree": 0, "disagree": 0, "too_close_to_tell": 45}, "mean_difference": 0.0, "mean_absolute_difference_as_percent_of_the_mean_size": null, "mean_absolute_difference_in_changes_between_members_as_percent_of_their_mean_size": null}, "RPBE against rev-vdW-DF2": {"on_each_member's_sign": {"agree": 0, "disagree": 0, "too_close_to_tell": 10}, "on_each_pair's_order": {"agree": 0, "disagree": 0, "too_close_to_tell": 45}, "mean_difference": 0.0, "mean_absolute_difference_as_percent_of_the_mean_size": null, "mean_absolute_difference_in_changes_between_members_as_percent_of_their_mean_size": null}}}]}